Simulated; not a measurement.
{"series": "Wet etching by HO₂⁻, keeping its O–O bond, with 3 further water molecules: SiF–NHSiH₃, with F or NHSiH₃ on the centre", "what_changes": "the number of NHSiH₃ groups on the centre", "about": "These values are gathered from the members' own records, and the series may have further members that aren't given here. A pair of members is compared in the methods that have both. The methods disagree on it if two put it in opposite orders, each by more than any stated margin, and it's otherwise too close to tell if one is within that margin. Signs are counted likewise. A percentage is null where the mean size is within the margin. Agreement between methods doesn't show that they're right.", "quantities": [{"quantity": "the free-energy barrier at 25 °C, in kJ/mol, as the largest rise from the separate reactants, their complex or an intermediate", "methods_and_checks": ["Each cluster is a free molecule, whose name gives the bond that breaks after a dash, or as atoms 1 and 2 of its SMILES, and one step's rate isn't a film's etch rate. The functionals' values are def2-TZVPD single points by PySCF 2.15.1, in SMD water unless another continuum is named, on B3LYP-D4's structures, which a learned potential proposed, and with B3LYP-D4's vibrations. Any CCSD(T) is Psi4 1.11's DLPNO, with MP2's correction to the basis limit and ωB97M-V's solvation. The separate reactants are the cluster alone, and the etchant with its waters, each at 1 mol/L but for water, which is pure. Every method's barrier is along the path whose top is the lowest found by ωB97M-V, though it may start from a minimum beside that path, and every method's highest free energy is on that same path, which needn't be the lowest by the other methods. These calculations missed their check against measurements. ωB97M-V's barriers are 13 kJ/mol (17%) off on average for molecules in water, and order 49 of 53 clearly different pairs rightly, but its differences are about as far off as the measured ones are large. Against films' etch rates it's 27 kJ/mol (30%) off for Si, Ge and their compounds, and 44 (54%) too low for metals' oxides. It orders only 24 of 35 clear pairs of films rightly, and wrongly makes nitride faster than silica in dilute HF, and Ge slower than Si in H₂O₂."], "members": [{"member": "Si(NHSiH₃)F₂–NHSiH₃", "note": "Associative.", "ωB97M-V": 46.4, "PBE0-D3(BJ)": 47.5, "r²SCAN-D4": 44.2, "LC-ωPBE-D3(BJ)": 51.0, "ωB97M-V in C-PCM": 51.2}, {"member": "Si(NHSiH₃)₂F–NHSiH₃", "note": "Associative.", "ωB97M-V": 45.7, "PBE0-D3(BJ)": 48.0, "r²SCAN-D4": 39.5, "LC-ωPBE-D3(BJ)": 52.4, "ωB97M-V in C-PCM": 47.4}], "agreement": {"margin": 4.0, "all methods": {"on_each_member's_sign": {"agree": 2, "disagree": 0}, "on_each_pair's_order": {"agree": 0, "disagree": 0, "too_close_to_tell": 1}}, "PBE0-D3(BJ) against ωB97M-V": {"on_each_member's_sign": {"agree": 2, "disagree": 0}, "on_each_pair's_order": {"agree": 0, "disagree": 0, "too_close_to_tell": 1}, "mean_difference": 1.7, "mean_absolute_difference_as_percent_of_the_mean_size": 3.7, "mean_absolute_difference_in_changes_between_members_as_percent_of_their_mean_size": null}, "r²SCAN-D4 against ωB97M-V": {"on_each_member's_sign": {"agree": 2, "disagree": 0}, "on_each_pair's_order": {"agree": 0, "disagree": 0, "too_close_to_tell": 1}, "mean_difference": -4.2, "mean_absolute_difference_as_percent_of_the_mean_size": 9.1, "mean_absolute_difference_in_changes_between_members_as_percent_of_their_mean_size": null}, "LC-ωPBE-D3(BJ) against ωB97M-V": {"on_each_member's_sign": {"agree": 2, "disagree": 0}, "on_each_pair's_order": {"agree": 0, "disagree": 0, "too_close_to_tell": 1}, "mean_difference": 5.65, "mean_absolute_difference_as_percent_of_the_mean_size": 12.3, "mean_absolute_difference_in_changes_between_members_as_percent_of_their_mean_size": null}, "ωB97M-V in C-PCM against ωB97M-V": {"on_each_member's_sign": {"agree": 2, "disagree": 0}, "on_each_pair's_order": {"agree": 0, "disagree": 0, "too_close_to_tell": 1}, "mean_difference": 3.25, "mean_absolute_difference_as_percent_of_the_mean_size": 7.1, "mean_absolute_difference_in_changes_between_members_as_percent_of_their_mean_size": null}}}, {"quantity": "the path's highest free energy above the separate reactants at 25 °C, in kJ/mol", "methods_and_checks": ["Each cluster is a free molecule, whose name gives the bond that breaks after a dash, or as atoms 1 and 2 of its SMILES, and one step's rate isn't a film's etch rate. The functionals' values are def2-TZVPD single points by PySCF 2.15.1, in SMD water unless another continuum is named, on B3LYP-D4's structures, which a learned potential proposed, and with B3LYP-D4's vibrations. Any CCSD(T) is Psi4 1.11's DLPNO, with MP2's correction to the basis limit and ωB97M-V's solvation. The separate reactants are the cluster alone, and the etchant with its waters, each at 1 mol/L but for water, which is pure. Every method's barrier is along the path whose top is the lowest found by ωB97M-V, though it may start from a minimum beside that path, and every method's highest free energy is on that same path, which needn't be the lowest by the other methods. These calculations missed their check against measurements. ωB97M-V's barriers are 13 kJ/mol (17%) off on average for molecules in water, and order 49 of 53 clearly different pairs rightly, but its differences are about as far off as the measured ones are large. Against films' etch rates it's 27 kJ/mol (30%) off for Si, Ge and their compounds, and 44 (54%) too low for metals' oxides. It orders only 24 of 35 clear pairs of films rightly, and wrongly makes nitride faster than silica in dilute HF, and Ge slower than Si in H₂O₂."], "members": [{"member": "Si(NHSiH₃)F₂–NHSiH₃", "ωB97M-V": 40.4, "PBE0-D3(BJ)": 41.3, "r²SCAN-D4": 34.0, "LC-ωPBE-D3(BJ)": 46.7, "ωB97M-V in C-PCM": 38.2}, {"member": "Si(NHSiH₃)₂F–NHSiH₃", "ωB97M-V": 45.7, "PBE0-D3(BJ)": 48.0, "r²SCAN-D4": 39.5, "LC-ωPBE-D3(BJ)": 52.4, "ωB97M-V in C-PCM": 47.4}], "agreement": {"margin": 4.0, "all methods": {"on_each_member's_sign": {"agree": 2, "disagree": 0}, "on_each_pair's_order": {"agree": 1, "disagree": 0}}, "PBE0-D3(BJ) against ωB97M-V": {"on_each_member's_sign": {"agree": 2, "disagree": 0}, "on_each_pair's_order": {"agree": 1, "disagree": 0}, "mean_difference": 1.6, "mean_absolute_difference_as_percent_of_the_mean_size": 3.7, "mean_absolute_difference_in_changes_between_members_as_percent_of_their_mean_size": 26.4}, "r²SCAN-D4 against ωB97M-V": {"on_each_member's_sign": {"agree": 2, "disagree": 0}, "on_each_pair's_order": {"agree": 1, "disagree": 0}, "mean_difference": -6.3, "mean_absolute_difference_as_percent_of_the_mean_size": 14.6, "mean_absolute_difference_in_changes_between_members_as_percent_of_their_mean_size": 3.8}, "LC-ωPBE-D3(BJ) against ωB97M-V": {"on_each_member's_sign": {"agree": 2, "disagree": 0}, "on_each_pair's_order": {"agree": 1, "disagree": 0}, "mean_difference": 6.5, "mean_absolute_difference_as_percent_of_the_mean_size": 15.1, "mean_absolute_difference_in_changes_between_members_as_percent_of_their_mean_size": 7.5}, "ωB97M-V in C-PCM against ωB97M-V": {"on_each_member's_sign": {"agree": 2, "disagree": 0}, "on_each_pair's_order": {"agree": 1, "disagree": 0}, "mean_difference": -0.25, "mean_absolute_difference_as_percent_of_the_mean_size": 4.5, "mean_absolute_difference_in_changes_between_members_as_percent_of_their_mean_size": 73.6}}}]}